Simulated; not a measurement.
{"formula": "LaAgP2Se6", "space_group": "P-31c", "property": "effective masses", "method": {"name": "r²SCAN+rVV10 without spin–orbit coupling or phonons, as the bare bands' conductivity masses, averaged over each edge's carriers at 300 K", "program": "The DFT code and BoltzTraP2 26.3.1", "known_error": "In our tests against HSE06 with spin–orbit coupling, r²SCAN's mean masses were 8% off for the electrons of 12 semiconductors and 13% off for the holes of nine, which were mostly too light."}, "notes": ["A carrier's mass is the harmonic mean over directions.", "The distance to the next band is the least at one k-point, among the states within 0.1 eV of the edge.", "Coordinates of k are in the reciprocal axes of the conventional cell.", "The remaining notes are on the crystal's structure and ground state.", "r²SCAN+rVV10 puts Cu's and Ag's filled d levels too high, so such a compound's gap is typically 0.6 to 1.1 eV too narrow, and can close."], "structure": {"cell": {"a": 6.751, "c": 13.72}, "sites": [["Ag", "2c", "1/3", "2/3", 0.25], ["La", "2a", 0, 0, 0.25], ["P", "4f", "1/3", "2/3", 0.6668], ["Se", "12i", 0.0162, 0.3668, 0.618]], "relaxed_in": "r²SCAN+rVV10", "starting_structure": "a guess, made by putting other elements into another crystal's structure, and relaxing or resizing it with learned potentials"}, "values": {"electron_mass_mₑ": 1.0, "electron_masses_by_direction_mₑ": {"in the ab plane": 0.7, "along c": 14}, "electron_density_of_states_mass_mₑ": 3.3, "effective_density_of_conduction_states_at_300_K_per_cm3": 1.5e+20, "conduction_bottom_at": "near k = (0.67, −0.33, 0.16)", "distance_to_the_next_conduction_band_eV": 0.0, "hole_mass_mₑ": 2.6, "hole_masses_by_direction_mₑ": {"in the ab plane": 2.6, "along c": 2.4}, "hole_density_of_states_mass_mₑ": 6.6, "effective_density_of_valence_states_at_300_K_per_cm3": 4.3e+20, "valence_top_at": "near k = (0.18, 0.18, 0.16)", "distance_to_the_next_valence_band_eV": 0.0}, "ground_state": {"method": "r²SCAN+rVV10", "program": "dft", "energy_above_hull_meV_per_atom": 53, "magnetic_order": "none"}, "notes_on_the_results": {"notes": ["Two bands meet at the conduction bottom, to within 5 meV."]}, "run_times": {"this_property": ["r²SCAN+rVV10 single point with band energies, 5 runs (20 atoms, 32 k-points): from 12 s (bands at 17 k-points) to 67 s (bands at 320 k-points) on 16 vCPUs (AMD EPYC), summing to 3.8 min.", "r²SCAN+rVV10 single point with band energies (20 atoms, 32 k-points, bands at 2 k-points): 16 s on 4 vCPUs (AMD EPYC).", "BoltzTraP2, band interpolation and Boltzmann transport (20 atoms, 8 bands, 358 irreducible k-points): 3 s on 4 vCPUs (AMD EPYC).", "Together these used 61 vCPU-minutes."]}}